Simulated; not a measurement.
{"reaction": "Ru(C2H5)Cp(CO) + H2 → RuH2(C2H5)Cp(CO)", "what": "Oxidative addition in the gas: the metal inserts into the H–H bond of H2.", "abbreviations": {"Cp": "cyclopentadienyl, C5H5"}, "about": "One reaction of two uncharged molecules in the gas. The first is a precursor for atomic layer or chemical vapour deposition, a fragment of one or the product of its earlier exchanges, and the other a co-reactant, etchant, by-product or radical that it may meet. Such reactions run where doses overlap, and are only analogues of those on a surface. The reaction was listed by rule, so the same pair may react faster in another way, and its molecules may never have been made. Each is taken as a monomer, though some, such as BH3 and many of Al's, dimerise. Formulas show which atoms are joined, and no multiple bonds.", "method": {"program": "PySCF 2.15.1, in Gaussian basis sets with density fitting. Elements beyond Kr have scalar-relativistic core potentials, and lighter ones no relativity.", "search": "The learned potential OrbMol-v2 searched each molecule's shapes, conformers and spins. It sought the path from random guesses with the bonds half made, and by drawing the free molecules together, and followed each saddle down on both sides. Isomers of one complex are taken to interconvert freely.", "structures": "The lowest few forms of each molecule and the lowest path's saddles were relaxed in ωB97X-D3(BJ), in def2-TZVP with def2-SVP on C and H. So were that path's intermediates, and the reactants' complex and the deepest one where the potential binds them by over 34 kJ/mol, in one whole spin. That functional also gave the harmonic vibrations (by finite differences), the dipoles, the Mayer bond orders and the Hirshfeld charges, whose free atoms are spherical, spin-restricted Hartree–Fock ones.", "energies": "Single points on those structures in def2-TZVPD, with no counterpoise correction. ωB97M-V is the main method, and each molecule has the spin that is lowest in it. Open shells are unrestricted, and so is a singlet saddle, pair's complex or molecule with a partly filled d shell, where ωB97X-D3(BJ) finds that lower. Those states were tested for stability only in that functional, from which the others start. The d⁰ molecules of Cr, Ru and Os were tested too, unless a doubt says otherwise, but are taken as open shells only where all four functionals prefer that by 8 kJ/mol or more, since exact exchange favours it. Other singlet molecules are restricted and untested. r²SCAN has no exact exchange, and usually puts barriers too low. Spin–orbit coupling is left out, but for the levels of free O, OH and halogen atoms, which are from separate first-order PBE0 runs in our DFT code.", "thermal_terms": "Ideal gases at 1 bar, of rigid rotors with unscaled harmonic vibrations, each in one conformer. The entropy of modes under about 100 cm⁻¹ is damped by Grimme's formula. All the methods share these terms.", "rates": "Transition-state theory from the free reactants over each saddle, with Eckart's tunnelling. That is in series with their meeting, as hard spheres 5 Å across, and with the products' parting, by detailed balance with such a meeting (or for a single product, with its falling apart at kT/h). They're forward rates, in the limit of high pressure, with any complex in a steady state. An error of 10 kJ/mol changes one eightfold at 300 °C. The shared entropies' error can be tenfold too, and isn't in the spread."}, "known_errors": ["Against measurements on small molecules, ωB97M-V missed three of our five marks. Its reaction enthalpies are off by 7 kJ/mol on average (8%) in 27 cases with no transition metal, which passed, and by 20 (24%) in 14 with one, which missed. Its 16 rates of abstraction are off threefold on average, which passed. Its 12 other rates are off twentyfold, and their changes between like cases by 106%, which missed. The worst are its only two of transition metals: Ti(NMe2)4 with NH3 is ten million times too slow, for no known reason, and Fe(CO)4 with H2, which changes spin, 20,000 times too fast. Its 20 activation energies are off by 7 kJ/mol (42%), which missed. In that order CCSD(T), which lacks that Ti case, is off by 6%, 16%, elevenfold, eightfold and 21%. Four more cases have no calculated rate. Nearly all the rates are of silanes and germanes, and none is of Mo, W, Ru, Rh or Ir, nor of an exchange between centres, a silylation, an addition to an oxo or a transfer of O.", "In 47 random cases with a rate, most of them small, a separate search from other random starts gave one over ten times higher in 1 (2%), by 300,000 times, and over ten times lower in 2.", "DFT refines only the potential's lowest saddle for a stage, unless that fails. "], "molecules": {"Ru(C2H5)Cp(CO)": {"spin": "singlet", "charges_e": ["Ru +0.29"], "dipole_D": 2.5, "symmetry_number": 1}, "H2": {"spin": "singlet", "reacting_bonds": ["H–H 0.76 Å, order 1.00"], "dipole_D": 0.0, "symmetry_number": 2}, "RuH2(C2H5)Cp(CO)": {"spin": "singlet", "reacting_bonds": ["Ru–H 1.57 Å, order 0.77", "Ru–H 1.57 Å, order 0.76"], "charges_e": ["Ru +0.32"], "dipole_D": 2.8, "symmetry_number": 1}}, "the_parted_bond_in_the_product": "H–H 2.73 Å, order 0.00", "reaction_enthalpy_at_298_K_kJ_mol": {"ωB97M-V": -24.6, "PW6B95-D3(BJ)": -13.1, "PBE0-D3(BJ)": -28.5, "r²SCAN-D4": -34.0, "range": "20.9 kJ/mol, 83% of their mean size", "signs": "agree"}, "of_which_zero_point_kJ_mol": 22.2, "reaction_entropy_at_298_K_J_mol_K": -114.3, "ωB97M-V_reaction_free_energy_at_1_bar_kJ_mol": {"100 °C": 18.3, "200 °C": 30.5, "300 °C": 42.8, "400 °C": 55.2}, "paths": [{"whole_spin": "singlet", "tries": 240, "path": "The lowest found. A lower one may exist.", "stages": [{"saddle_between": "the reactants' complex and an intermediate with both the old and the new bonds, by descents in DFT", "imaginary_mode_cm-1": "112i", "enthalpy_over_the_free_reactants_at_298_K_kJ_mol": {"ωB97M-V": 58.7, "PW6B95-D3(BJ)": 58.4, "PBE0-D3(BJ)": 58.1, "r²SCAN-D4": 54.9, "range": "3.8 kJ/mol, 7% of their mean size", "signs": "agree"}, "of_which_zero_point_kJ_mol": 2.4, "entropy_at_298_K_J_mol_K": -77.2, "parting": ["H–H 0.76 Å, order 0.94"], "forming": ["Ru–H 2.75 Å, order 0.06", "Ru–H 3.39 Å, order 0.04"], "charge_on_the_first_reactants_atoms_e": 0.0, "structure_Å": "Ru 0.00 0.00 0.00; C 1.47 1.15 0.80; H 1.08 1.93 1.47; H 1.60 1.64 -0.22; C 2.82 0.65 1.31; H 3.53 1.47 1.50; H 2.69 0.10 2.26; H 3.30 -0.04 0.60; C -1.47 0.11 1.57; H -1.18 0.25 2.61; C -1.80 1.13 0.63; H -1.82 2.20 0.82; C -2.11 0.48 -0.62; H -2.37 0.99 -1.54; C -2.03 -0.92 -0.46; H -2.23 -1.67 -1.22; C -1.56 -1.16 0.88; H -1.39 -2.13 1.34; C 1.14 -1.46 -0.29; O 1.73 -2.43 -0.43; H 0.32 0.52 -2.68; H 0.61 1.04 -3.16"}, {"no_saddle_in_DFT": "The potential has one between an intermediate with both the old and the new bonds and the product. DFT converged one from it, but its descents didn't reach those minima.", "electronic_energy_of_the_potentials_saddle_over_the_free_reactants_kJ_mol": {"ωB97M-V": -52.4, "PW6B95-D3(BJ)": -43.0, "PBE0-D3(BJ)": -54.3, "r²SCAN-D4": -57.7, "range": "14.7 kJ/mol, 28% of their mean size", "signs": "agree"}}], "lowest_complexes_found": [{"what": "an intermediate with both the old and the new bonds", "enthalpy_over_the_free_reactants_at_298_K_kJ_mol": {"ωB97M-V": -37.7, "PW6B95-D3(BJ)": -27.1, "PBE0-D3(BJ)": -40.1, "r²SCAN-D4": -41.1, "range": "14.0 kJ/mol, 38% of their mean size", "signs": "agree"}, "entropy_at_298_K_J_mol_K": -115.4, "parting": ["H–H 0.98 Å, order 0.45"], "forming": ["Ru–H 1.65 Å, order 0.50", "Ru–H 1.65 Å, order 0.49"], "charge_on_the_first_reactants_atoms_e": 0.0}]}], "rates": {"°C": [100, 200, 300, 400], "log10_rate_constant_cm3_per_molecule_and_s": {"ωB97M-V": [-18.7, -16.8, -15.6, -14.7], "PW6B95-D3(BJ)": [-18.7, -16.8, -15.6, -14.7], "PBE0-D3(BJ)": [-18.6, -16.8, -15.5, -14.6], "r²SCAN-D4": [-18.2, -16.4, -15.2, -14.4], "range": [0.5, 0.4, 0.4, 0.3]}, "ωB97M-V_log10_chance_per_collision": [-9.9, -8.1, -6.9, -6.0], "ωB97M-V_limited_at_300_°C_by": "a saddle", "ωB97M-V_tunnelling_factor_at_the_highest_saddle": [1.0, 1.0, 1.0, 1.0]}, "doubts": ["A single product has to lose its energy in collisions, so at a reactor's low pressure the rate can be far lower, or the product may fall apart in another way.", "Some of these results are doubtful; see the notes after them."], "notes_on_the_results": {"doubts": ["In ωB97X-D3(BJ) RuH2(C2H5)Cp(CO) has a singlet form at least 25 kJ/mol lower, in which a new C–H bond has formed, so it may not last.", "On the potential the singlet saddle's descent towards the reactants stops in a strained form, about 62 kJ/mol over them. The way between the two wasn't sought, so the barrier may be higher.", "DFT didn't confirm the potential's lowest saddle for a stage of the singlet path, so the one given is from its next, which was up to 39 kJ/mol higher.", "A stage of the singlet path has no saddle in DFT, and its rate takes that stage to be no bottleneck."]}, "run_times": ["search over shapes, conformers and spins, with the learned potential OrbMol-v2, 3 runs (2 to 22 atoms): 12 to 175 s each on 4 vCPUs (AMD EPYC, Intel Xeon).", "ωB97X-D3(BJ) relaxations and vibrations, and single points in four functionals, in PySCF, 2 runs (20 to 22 atoms): 1,433 to 3,308 s each on 8 vCPUs (AMD EPYC).", "ωB97X-D3(BJ) relaxations and vibrations, and single points in four functionals, in PySCF (2 atoms): 8 s on 4 vCPUs (AMD EPYC).", "search for a reaction's path, with the learned potential OrbMol-v2, 2 runs (22 atoms): 474 to 1,172 s each on 16 vCPUs (AMD EPYC, Intel Xeon).", "ωB97X-D3(BJ) saddle search and vibrations, and single points in four functionals, in PySCF, 2 runs (22 atoms): 6,616 to 7,213 s each on 8 vCPUs (AMD EPYC).", "ωB97X-D3(BJ) descents from a saddle, in PySCF (22 atoms): 2,737 s on 8 vCPUs (Intel Xeon).", "ωB97X-D3(BJ) relaxation of a complex, its vibrations, and single points in four functionals, in PySCF (22 atoms): 2,747 s on 8 vCPUs (Intel Xeon).", "ωB97X-D3(BJ) relaxations and vibrations, and single points in four functionals, in PySCF (22 atoms): 950 s on 16 vCPUs (AMD EPYC)."]}